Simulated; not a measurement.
{"property": "nucleation of a metal on a surface: a small cluster, flat against heaped", "metal": "W", "atoms": 6, "substrate": "Cu(111)", "series": ["W clusters on Cu(111), by the number of atoms", "Clusters of 6 atoms on Cu(111), by the metal", "Clusters of 6 W atoms, by the substrate"], "slab": "The slab was cut from the bulk crystal, and its lowest 32 atoms are held. Its cell has 64 atoms.", "method": "Plane-wave PAW DFT, with a dipole correction, a 3×3 k-mesh and 0.15 eV of Gaussian smearing, from which the energies are extrapolated to none. r²SCAN+rVV10 (cutoff 450 eV) chose the structures. RPBE (420 eV) and PBEsol (420 eV) relaxed those again wherever they give a value, with no wider search. Each of these has its own lattice constant. In the DFT code each final energy had a search for lower electronic states with collinear spins, which doesn't try every magnetic order. There is no spin–orbit, zero-point or thermal term, and no vibrations were calculated. The free atom is in each method's lowest state, which needn't be the real atom's.", "search": "The learned potentials PET-MAD-S v1.6.0 and PET-OMat-S v1.0.0 (with D3) relaxed 200 random, grown and altered starts, and any that split or came within 4.3 Å of its periodic image was dropped. r²SCAN+rVV10 at 450 eV on a 2×2 k-mesh shifted off Γ began to relax 14 of their low structures, and went on with 7, of which 5 had the full settings. A potential also chose some of the relaxations' steps, but every structure here ends on DFT's own forces (at most 0.06 eV/Å, or 0.08 in the other relaxed methods).", "definitions": "A cluster is heaped if an atom sits on top of others, or stands over 1.2 Å above one and clearly further from the slab, so an upright one counts. Any other is called flat, and can be tilted, puckered or even three-dimensional. Either may be a saddle. One under which a bond of the slab has parted counts apart, as reacted. Reactions, alloying and defects weren't searched for. But for their difference, the energies are of the lower of flat and heaped, and a positive binding is a gain.", "known_errors": "This method missed our own marks against measurements. In r²SCAN+rVV10, dimers' binding on metals had a median error of 47% (0.09 eV; always guessing the measured median gives 34%), too strong in 6 of 14, with the right sign in 10 of 11 changes over 0.1 eV. Lone atoms' binding, nearly all on metals, had a median error of 26% (0.53 eV; always guessing the measured median gives 15%), too strong in 21 of 26, with the right sign in 48 of 62 changes over 0.1 eV. Whether the flat cluster of six is the lower gave the observed wetting in 50 of 59 pairs, and wrongly said 'wets' in 9 and 'does not wet' in 0, while guessing that metals alone are wetted gets 50. No nitride, silica or passivated face was among these. A search of twice the effort from another seed, on 25 random pairs of this sort, ended over 0.1 eV lower for 8 of 129 structures and as much higher for 1 (by at most 1.2 eV, or 11% of that one's binding against free atoms). It found 6 forms that the first hadn't, and missed 3. With a denser mesh (and a metal one layer thicker) or a wider sheet, the binding per atom of 12 clusters of four against free atoms moved by at most 0.09 eV (2%). Heaped less flat moved by at most 0.11 eV (10% of its mean size), but for one case whose new search missed the lowest heap, by 2.0 eV.", "doubts": ["Some of these results are doubtful; see the notes after them."], "energies_eV": {"heaped less flat, for the whole cluster (positive if flat is lower)": {"r²SCAN+rVV10": -0.52, "RPBE": -0.63, "PBEsol": -0.52}, "binding per atom, against lone adatoms": {"r²SCAN+rVV10": 2.74, "RPBE": 2.78, "PBEsol": 3.2}, "binding of the last atom, against a lone adatom": {"r²SCAN+rVV10": 3.64, "RPBE": 3.51, "PBEsol": 4.23}, "energy per atom over the bulk metal": {"r²SCAN+rVV10": 2.47, "RPBE": 2.25, "PBEsol": 2.37}, "binding per atom, against free atoms": {"r²SCAN+rVV10": 5.88, "RPBE": 5.4, "PBEsol": 6.77}, "binding against two clusters, of 4 and 2 atoms": {"r²SCAN+rVV10": 3.7, "RPBE": 3.53, "PBEsol": 3.77}, "binding against two clusters, of 3 and 3 atoms": {"r²SCAN+rVV10": 3.0, "RPBE": 2.86, "PBEsol": 3.13}}, "agreement_on_the_sign": {"heaped less flat, for the whole cluster (positive if flat is lower)": "all 3 methods agree", "binding per atom, against lone adatoms": "all 3 methods agree"}, "reacted_over_the_lowest_intact_in_r²SCAN+rVV10_eV": -0.24, "structures_in_r²SCAN+rVV10": {"surface_cell_ang": [[10.07, 0.0], [5.04, 8.72]], "flat": {"shape": "planar", "raised_atoms": 0, "distances_between_neighbours_ang": [2.28, 2.29, 2.46, 2.51, 2.51, 2.52, 2.53, 2.79, 2.83], "each_atom's_nearest_in_the_slab_ang": ["Cu 2.53, Cu 2.59", "Cu 2.58, Cu 2.62, Cu 2.69", "Cu 2.56, Cu 2.64, Cu 2.69", "Cu 2.56, Cu 2.57, Cu 2.79", "Cu 2.59, Cu 2.60, Cu 2.71", "Cu 2.57, Cu 2.58, Cu 2.69"], "heights_over_the_clean_slab's_highest_atom_but_H_ang": [2.19, 2.15, 2.12, 2.13, 2.17, 2.16], "largest_move_of_a_slab_atom_but_H_ang": 0.19, "bader_charge_e": 0.96, "atoms'_Hirshfeld_moments_muB": [0.0, 0.1, 0.0, 0.0, 0.0, 0.0], "moment_of_the_cell_muB": 0.1, "work_function_eV": 4.07, "binding_within_the_cluster_lifted_off_and_frozen_eV": 20.88, "binding_of_that_frozen_cluster_to_the_slab_eV": 13.87, "distance_to_its_periodic_image_ang": 4.8, "atoms_from_its_middle_ang": ["W -1.31 2.13 0.04", "W 1.09 1.40 -0.01", "W -0.41 -0.55 -0.03", "W -2.77 0.38 -0.02", "W 2.37 -0.75 0.01", "W 1.03 -2.61 0.01"], "nearest_slab_atoms_ang": ["Cu -0.16 2.32 -2.21", "Cu -4.09 0.08 -2.19", "Cu -1.50 0.15 -2.25", "Cu -0.26 -2.11 -2.16", "Cu 1.05 0.06 -2.20", "Cu 2.33 -2.16 -2.17", "Cu -2.80 2.26 -2.08", "Cu 3.55 0.11 -2.13", "Cu 2.33 2.30 -2.13", "Cu 1.02 -4.28 -2.10", "Cu -1.49 4.39 -1.99", "Cu -2.74 -2.01 -1.98"]}, "heaped": {"shape": "three-dimensional", "raised_atoms": 1, "distances_between_neighbours_ang": [2.43, 2.44, 2.44, 2.45, 2.45, 2.51, 2.52, 2.59, 2.6, 2.61], "each_atom's_nearest_in_the_slab_ang": ["Cu 2.57, Cu 2.65, Cu 2.66", "Cu 2.57, Cu 2.57, Cu 2.76", "Cu 2.61, Cu 2.63, Cu 2.65", "Cu 3.62", "Cu 2.51, Cu 2.62, Cu 2.86", "Cu 2.51, Cu 2.65, Cu 2.76"], "heights_over_the_clean_slab's_highest_atom_but_H_ang": [2.18, 2.19, 2.1, 3.65, 2.13, 2.11], "largest_move_of_a_slab_atom_but_H_ang": 0.15, "bader_charge_e": 1.15, "atoms'_Hirshfeld_moments_muB": [0.0, 0.0, 0.0, 0.0, 0.0, 0.0], "moment_of_the_cell_muB": 0.0, "work_function_eV": 3.79, "binding_within_the_cluster_lifted_off_and_frozen_eV": 22.5, "binding_of_that_frozen_cluster_to_the_slab_eV": 12.78, "distance_to_its_periodic_image_ang": 6.1, "atoms_from_its_middle_ang": ["W 0.79 -1.91 -0.21", "W 2.07 0.18 -0.20", "W -1.77 1.07 -0.30", "W 0.03 -0.02 1.26", "W 0.48 2.03 -0.26", "W -1.59 -1.35 -0.28"], "nearest_slab_atoms_ang": ["Cu -0.61 1.92 -2.52", "Cu -1.86 -0.27 -2.53", "Cu 3.30 -0.33 -2.40", "Cu 2.04 -2.49 -2.39", "Cu 0.65 -0.28 -2.30", "Cu 2.01 1.87 -2.39", "Cu -3.12 1.92 -2.38", "Cu -0.56 -2.52 -2.42", "Cu -3.06 -2.50 -2.32", "Cu 0.73 4.03 -2.29"]}, "reacted": {"shape": "three-dimensional", "distances_between_neighbours_ang": [2.38, 2.4, 2.41, 2.42, 2.44, 2.46, 2.69, 2.74, 2.83, 2.85, 3.1], "each_atom's_nearest_in_the_slab_ang": ["Cu 2.59, Cu 2.60, Cu 2.62, Cu 2.65, Cu 2.74, Cu 2.80", "Cu 2.44, Cu 2.68, Cu 2.71", "Cu 3.70", "Cu 2.52, Cu 2.55, Cu 2.58", "Cu 2.50, Cu 2.60, Cu 2.71, Cu 2.84", "Cu 2.54, Cu 2.54, Cu 2.86, Cu 2.89"], "heights_over_the_clean_slab's_highest_atom_but_H_ang": [0.53, 1.98, 3.37, 2.13, 2.12, 2.14], "slab_bonds_parted": {"Cu–Cu": 10}, "largest_move_of_a_slab_atom_but_H_ang": 2.61, "bader_charge_e": 1.32, "atoms'_Hirshfeld_moments_muB": [0.0, 0.0, 0.0, 0.0, 0.0, 0.0], "moment_of_the_cell_muB": 0.0, "work_function_eV": 3.86, "distance_to_its_periodic_image_ang": 5.1, "atoms_from_its_middle_ang": ["W 0.68 0.77 -1.51", "W 0.98 -1.47 -0.06", "W 0.62 0.53 1.33", "W 0.39 2.54 0.08", "W -1.42 0.02 0.08", "W -1.25 -2.39 0.09"], "nearest_slab_atoms_ang": ["Cu 2.08 -1.32 -2.24", "Cu -1.97 1.00 -2.16", "Cu -0.72 3.14 -2.10", "Cu -1.94 -3.52 -2.07", "Cu -0.69 -1.34 -2.15", "Cu -2.15 2.51 -0.11", "Cu 1.92 3.08 -1.92", "Cu 3.22 0.90 -1.99", "Cu 0.59 -3.44 -1.88", "Cu -3.11 -1.30 -1.79", "Cu 1.88 0.21 -4.07", "Cu -0.62 0.20 -4.05", "Cu 0.62 2.33 -4.01", "Cu 0.63 5.22 -1.94"]}}, "lone_adatom": {"binding_against_the_free_atom_eV": {"r²SCAN+rVV10": 3.14, "RPBE": 2.62, "PBEsol": 3.57}, "in_r²SCAN+rVV10": {"each_atom's_nearest_in_the_slab_ang": ["Cu 2.48, Cu 2.49, Cu 2.50"], "heights_over_the_clean_slab's_highest_atom_but_H_ang": [1.95], "largest_move_of_a_slab_atom_but_H_ang": 0.07, "bader_charge_e": 0.27, "atoms'_Hirshfeld_moments_muB": [3.8], "moment_of_the_cell_muB": 4.7, "work_function_eV": 4.27}}, "free_atom's_unpaired_electrons": {"r²SCAN+rVV10": 6.0, "RPBE": 6.0, "PBEsol": 6.0}, "bulk_metal_cohesive_energy_eV": {"r²SCAN+rVV10": 8.35, "RPBE": 7.65, "PBEsol": 9.14}, "clean_slab_in_r²SCAN+rVV10": {"work_function_eV": 4.93}, "other_runs": "Those of the lone adatom, the clean slab and the other references are in this pair's record of two atoms, and each smaller cluster's in its own.", "notes_on_the_results": {"doubts": ["With 6 W a learned potential gave a lower structure that came too near its periodic image, such as an endless chain, so a larger cell may hold a lower and longer shape.", "With 4 and 6 W a reacted structure lies lower in r²SCAN+rVV10, so the intact ones that the energies use are only metastable."]}, "run_times": ["search for a cluster's structures on the learned potential PET-MAD-S v1.6.0 (70 atoms): 715 s on 8 vCPUs (AMD EPYC).", "search for a cluster's structures on the learned potential PET-OMat-S v1.0.0 (70 atoms): 298 s on 8 vCPUs (AMD EPYC).", "r²SCAN+rVV10 points of a first look at a cluster (first steps chosen on PET-MAD-S v1.6.0, corrected to them), in the DFT code, 9 runs (70 atoms): 205 to 455 s each on 8 vCPUs (AMD EPYC).", "r²SCAN+rVV10 points of a first look at a cluster (first steps chosen on PET-OMat-S v1.0.0, corrected to them), in the DFT code, 5 runs (70 atoms): 193 to 862 s each on 8 vCPUs (AMD EPYC).", "r²SCAN+rVV10 points that relax a cluster (first steps chosen on PET-MAD-S v1.6.0, corrected to them), in the DFT code, 2 runs (70 atoms): 462 to 976 s each on 8 vCPUs (AMD EPYC).", "r²SCAN+rVV10 points that relax a cluster (first steps chosen on PET-OMat-S v1.0.0, corrected to them), in the DFT code, 2 runs (70 atoms): 88 to 320 s each on 8 vCPUs (AMD EPYC).", "r²SCAN+rVV10 points that relax a cluster, with the search for lower states (first steps chosen on PET-MAD-S v1.6.0, corrected to them), in the DFT code, 3 runs (70 atoms): 653 to 756 s each on 16 vCPUs (AMD EPYC).", "r²SCAN+rVV10 points that relax a cluster, with the search for lower states (first steps chosen on PET-OMat-S v1.0.0, corrected to them), in the DFT code, 2 runs (70 atoms): 527 to 635 s each on 16 vCPUs (AMD EPYC).", "RPBE points that relax a cluster, with the search for lower states (first steps chosen on PET-MAD-S v1.6.0, corrected to them), in the DFT code, 2 runs (70 atoms): 289 to 345 s each on 16 vCPUs (AMD EPYC).", "PBEsol points that relax a cluster, with the search for lower states (first steps chosen on PET-MAD-S v1.6.0, corrected to them), in the DFT code, 2 runs (70 atoms): 209 to 231 s each on 16 vCPUs (AMD EPYC).", "r²SCAN+rVV10 single points of a cluster lifted off its slab, with the search for lower states, in the DFT code, 2 runs (6 atoms): 167 to 311 s each on 8 vCPUs (AMD EPYC)."]}